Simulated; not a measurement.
{"series": "Thermal ALD from Ir(acac)3 and Si2H6", "what_changes": "the film or its face", "about": "These values are gathered from the members' own records, and the series may have further members that aren't given here. A pair of members is compared in the methods that have both. The methods disagree on it if two put it in opposite orders, each by more than any stated margin, and it's otherwise too close to tell if one is within that margin. Signs are counted likewise. A percentage is null where the mean size is within the margin. Agreement between methods doesn't show that they're right.", "quantities": [{"quantity": "the lowest temperature at which one dose of the precursor by itself leaves a C atom a nm² in broken ligands, in K", "methods_and_checks": ["Our own mean-field simulations of thermal ALD on one face of the film, every 25 °C from 50 to 650 °C, with rate constants from plane-wave DFT: rev-vdW-DF2's structures and vibrations, and each functional's single points. Doses are 10 Pa of the precursor for 2 s and 100 Pa of each co-reactant for 10 s. optB88-vdW is close kin to rev-vdW-DF2, and RPBE has no dispersion, which can give a molecule a false barrier to landing. The model has only the film's own surface and buries free carbon only where a quantity says so, so it can miss the decomposition that ends a real window. It assumes that by-products never return, so that an uphill cycle can run, that a dose of Si or B limits itself, and that just one layer of a compound film can react in a cycle, and mixes freely. It also assumes that H and a co-reactant's own species don't crowd the precursor's, though in DFT's layers they do. Many windows rest on that, so a note gives rev-vdW-DF2's value with shared crowding where it differs. Each cycle has its own list of steps, whose choice can change a carbon-bearing precursor's growth hundreds of times, and decide whether there is any. A full layer can jam, since a step's products need their whole size in it, which can give a false lack of growth. Growth can be very sensitive to those sizes: making one residue 7% smaller cut one cycle's a hundredfold, and giving fragments that differ only in H their own sizes, in place of one, moved some onsets by over 200 K, in several functionals alike. Growth counts as the film's where it's near its composition, the precursor doesn't go on depositing with its residues, and no one foreign solid stays favoured, with over one atom a nm² of its foreign elements on the face, through all the doses (in unlimited growth, the precursor's) of the last cycle, or of most of the last ones where they swing. One usually is after some dose, so a real film may be impure. Growth doesn't count as self-limited where a longer dose of the precursor, or of a co-reactant with Al or Zn, was found to raise the deposit steeply, to several layers. All four functionals put every checked deposition from a halide, a carbonyl or RuO4 too far uphill, by about half of its enthalpy's mean size, so a lack of growth, or etching, may be false even where they agree. This model missed our pass mark against published processes (70% of each outcome right, and temperatures within 50 K, better than guessing their median and 75% in order). So did an earlier version, whose cases guided its changes. It ran at its own doses, on flat faces, and is fitted to no case, but wasn't built blind to any. Growth counted, self-limited or not, at any temperature that the paper tried, unless one foreign solid stayed favoured. The figures are rev-vdW-DF2's. Its new cases are too few for a pass. Of 6 processes that grew the metal, it grew it in 3, but all of those are just old cases with one more dose. In 6 that grew an oxide or a nitride, it grew no metal, but nothing else either. For 7 precursors, its temperatures of decomposition were a mean 219 K from the published ones (42% of the absolute temperature; +162 K with its sign), or 120 K (23%; +40 K) if their carbon can become graphite, against 85 K for guessing their median. Many of the published ones are only upper bounds, and one is disputed. On the old cases, which are no test of the changes, it grew the metal in 19 of the 24 that did (RPBE in 4, and rev-vdW-DF2 in 2 if every adsorbate crowds every other), and wrongly in 3 of the 11 that didn't. It was off by 78 K (16%; +58 K) in 18 lowest reported temperatures of growth, against 47 K for guessing, and by 267 K (50%; +255 K) in 8 of decomposition, or 126 K (24%; +37 K) with graphite, against 86 K. Temperatures outside 50 to 650 °C count as those ends, and without graphite 9 of the 15 precursors didn't decompose below 650 °C. Most of the processes that grew the metal burn the ligands of Ru, Rh or Ir, and none confirms the model's growth from a chloride, or of a silicide or an aluminide. The model also missed our pass mark on published processes for Co, Cu, Ni, Pt, W and four nitrides, with no silicide or aluminide among them. They were listed beforehand, but the model was then changed after runs on closely related cycles, and a few weren't calculated. In rev-vdW-DF2 it grew the metal in 13 of 15 that did (7 if every adsorbate crowds every other, and 4 in RPBE), though two of those were only a Cu precursor's own decomposition. The count stayed at 13 until more of nitrogen's steps were added, which made it 14, but that came after these results had been seen, so the gain is no test. It grew the metal in just 2 of 12 more that had been set aside as poorer tests. It grew a conducting nitride in 2 of 10 that did, and only from 450 °C. Of 28 that gave an oxide, another nitride or nothing, it wrongly grew the conductor in 11 (4 with that crowding), and nothing in 14. With O₂ or O₃ as the only co-reactant, all 12 processes of Co, Cu, Ni and W really gave oxides, but it gave the metal in 7. It was off by a mean 122 K (23% of the absolute temperature; +89 K with its sign) in 11 lowest reported temperatures of growth, most of all on the nitrides, against 79 K for guessing their median. In 11 temperatures of decomposition, many only bounds and none on Cu or Ni, it was off by 264 K (51%; +264 K), or 135 K (26%; +84 K) with graphite, against 66 K. Those figures count as 650 °C the 2 that didn't grow below that, and the 7 that didn't decompose (1 with graphite)."], "members": [{"member": "Ir(100)", "note": "None up to 923 K in RPBE. Perhaps lower in rev-vdW-DF2, r²SCAN+rVV10 and optB88-vdW. The precursor's carbon has no sink in the model's main runs, so any that stays shuts the face, and limits the growth by assumption. A lack of deposition by the precursor alone, or a window's upper end, is therefore no sign that it's stable. In the other limit, if its carbon can also become graphite with no barrier, which may be too easy, the precursor alone first goes on depositing at 250 °C in rev-vdW-DF2. Only bare C atoms and chains become graphite, so any other fragments can jam the face, and delay that by over 100 K. Near or below the simulated amounts of C*, DFT's layers rebuild the face or react, so their saturation is unsure, and a real face may go on reacting.", "rev-vdW-DF2": 323.0, "r²SCAN+rVV10": 323.0, "optB88-vdW": 323.0}, {"member": "Ir(111)", "note": "None up to 923 K in RPBE. Perhaps lower in rev-vdW-DF2, r²SCAN+rVV10 and optB88-vdW. The precursor's carbon has no sink in the model's main runs, so any that stays shuts the face, and limits the growth by assumption. A lack of deposition by the precursor alone, or a window's upper end, is therefore no sign that it's stable. In the other limit, if its carbon can also become graphite with no barrier, which may be too easy, the precursor alone first goes on depositing at 225 °C in rev-vdW-DF2. Only bare C atoms and chains become graphite, so any other fragments can jam the face, and delay that by over 100 K.", "rev-vdW-DF2": 323.0, "r²SCAN+rVV10": 323.0, "optB88-vdW": 323.0}, {"member": "Ir(211)", "note": "None up to 923 K in RPBE. Perhaps lower in rev-vdW-DF2, r²SCAN+rVV10 and optB88-vdW. In the model all sites are alike, and each fragment and top has the best place that was found, so on this face every site can act as the step's edge, and the terraces have no paths of their own. The precursor's carbon has no sink in the model's main runs, so any that stays shuts the face, and limits the growth by assumption. A lack of deposition by the precursor alone, or a window's upper end, is therefore no sign that it's stable. In the other limit, if its carbon can also become graphite with no barrier, which may be too easy, the precursor alone first goes on depositing at 250 °C in rev-vdW-DF2. Only bare C atoms and chains become graphite, so any other fragments can jam the face, and delay that by over 100 K.", "rev-vdW-DF2": 323.0, "r²SCAN+rVV10": 323.0, "optB88-vdW": 323.0}, {"member": "IrSi(011)", "note": "None up to 923 K in RPBE. Any metal from the precursor by itself grows at this compound face's rates, though it would soon cover the face, so such growth may be false. The precursor's carbon has no sink in the model's main runs, so any that stays shuts the face, and limits the growth by assumption. A lack of deposition by the precursor alone, or a window's upper end, is therefore no sign that it's stable. In the other limit, if its carbon can also become graphite with no barrier, which may be too easy, the precursor alone first goes on depositing at 250 °C in rev-vdW-DF2. Only bare C atoms and chains become graphite, so any other fragments can jam the face, and delay that by over 100 K.", "rev-vdW-DF2": 373.0, "r²SCAN+rVV10": 348.0, "optB88-vdW": 423.0}], "agreement": {"margin": 25.0, "all methods": {"on_each_member's_sign": {"agree": 4, "disagree": 0}, "on_each_pair's_order": {"agree": 0, "disagree": 0, "too_close_to_tell": 6}}, "r²SCAN+rVV10 against rev-vdW-DF2": {"on_each_member's_sign": {"agree": 4, "disagree": 0}, "on_each_pair's_order": {"agree": 0, "disagree": 0, "too_close_to_tell": 6}, "mean_difference": -6.25, "mean_absolute_difference_as_percent_of_the_mean_size": 1.9, "mean_absolute_difference_in_changes_between_members_as_percent_of_their_mean_size": null}, "optB88-vdW against rev-vdW-DF2": {"on_each_member's_sign": {"agree": 4, "disagree": 0}, "on_each_pair's_order": {"agree": 3, "disagree": 0, "too_close_to_tell": 3}, "mean_difference": 12.5, "mean_absolute_difference_as_percent_of_the_mean_size": 3.7, "mean_absolute_difference_in_changes_between_members_as_percent_of_their_mean_size": null}}}, {"quantity": "the lowest temperature at which the precursor by itself goes on depositing if its carbon can also become graphite with no barrier, in K", "methods_and_checks": ["Our own mean-field simulations of thermal ALD on one face of the film, every 25 °C from 50 to 650 °C, with rate constants from plane-wave DFT: rev-vdW-DF2's structures and vibrations, and each functional's single points. Doses are 10 Pa of the precursor for 2 s and 100 Pa of each co-reactant for 10 s. optB88-vdW is close kin to rev-vdW-DF2, and RPBE has no dispersion, which can give a molecule a false barrier to landing. The model has only the film's own surface and buries free carbon only where a quantity says so, so it can miss the decomposition that ends a real window. It assumes that by-products never return, so that an uphill cycle can run, that a dose of Si or B limits itself, and that just one layer of a compound film can react in a cycle, and mixes freely. It also assumes that H and a co-reactant's own species don't crowd the precursor's, though in DFT's layers they do. Many windows rest on that, so a note gives rev-vdW-DF2's value with shared crowding where it differs. Each cycle has its own list of steps, whose choice can change a carbon-bearing precursor's growth hundreds of times, and decide whether there is any. A full layer can jam, since a step's products need their whole size in it, which can give a false lack of growth. Growth can be very sensitive to those sizes: making one residue 7% smaller cut one cycle's a hundredfold, and giving fragments that differ only in H their own sizes, in place of one, moved some onsets by over 200 K, in several functionals alike. Growth counts as the film's where it's near its composition, the precursor doesn't go on depositing with its residues, and no one foreign solid stays favoured, with over one atom a nm² of its foreign elements on the face, through all the doses (in unlimited growth, the precursor's) of the last cycle, or of most of the last ones where they swing. One usually is after some dose, so a real film may be impure. Growth doesn't count as self-limited where a longer dose of the precursor, or of a co-reactant with Al or Zn, was found to raise the deposit steeply, to several layers. All four functionals put every checked deposition from a halide, a carbonyl or RuO4 too far uphill, by about half of its enthalpy's mean size, so a lack of growth, or etching, may be false even where they agree. This model missed our pass mark against published processes (70% of each outcome right, and temperatures within 50 K, better than guessing their median and 75% in order). So did an earlier version, whose cases guided its changes. It ran at its own doses, on flat faces, and is fitted to no case, but wasn't built blind to any. Growth counted, self-limited or not, at any temperature that the paper tried, unless one foreign solid stayed favoured. The figures are rev-vdW-DF2's. Its new cases are too few for a pass. Of 6 processes that grew the metal, it grew it in 3, but all of those are just old cases with one more dose. In 6 that grew an oxide or a nitride, it grew no metal, but nothing else either. For 7 precursors, its temperatures of decomposition were a mean 219 K from the published ones (42% of the absolute temperature; +162 K with its sign), or 120 K (23%; +40 K) if their carbon can become graphite, against 85 K for guessing their median. Many of the published ones are only upper bounds, and one is disputed. On the old cases, which are no test of the changes, it grew the metal in 19 of the 24 that did (RPBE in 4, and rev-vdW-DF2 in 2 if every adsorbate crowds every other), and wrongly in 3 of the 11 that didn't. It was off by 78 K (16%; +58 K) in 18 lowest reported temperatures of growth, against 47 K for guessing, and by 267 K (50%; +255 K) in 8 of decomposition, or 126 K (24%; +37 K) with graphite, against 86 K. Temperatures outside 50 to 650 °C count as those ends, and without graphite 9 of the 15 precursors didn't decompose below 650 °C. Most of the processes that grew the metal burn the ligands of Ru, Rh or Ir, and none confirms the model's growth from a chloride, or of a silicide or an aluminide. The model also missed our pass mark on published processes for Co, Cu, Ni, Pt, W and four nitrides, with no silicide or aluminide among them. They were listed beforehand, but the model was then changed after runs on closely related cycles, and a few weren't calculated. In rev-vdW-DF2 it grew the metal in 13 of 15 that did (7 if every adsorbate crowds every other, and 4 in RPBE), though two of those were only a Cu precursor's own decomposition. The count stayed at 13 until more of nitrogen's steps were added, which made it 14, but that came after these results had been seen, so the gain is no test. It grew the metal in just 2 of 12 more that had been set aside as poorer tests. It grew a conducting nitride in 2 of 10 that did, and only from 450 °C. Of 28 that gave an oxide, another nitride or nothing, it wrongly grew the conductor in 11 (4 with that crowding), and nothing in 14. With O₂ or O₃ as the only co-reactant, all 12 processes of Co, Cu, Ni and W really gave oxides, but it gave the metal in 7. It was off by a mean 122 K (23% of the absolute temperature; +89 K with its sign) in 11 lowest reported temperatures of growth, most of all on the nitrides, against 79 K for guessing their median. In 11 temperatures of decomposition, many only bounds and none on Cu or Ni, it was off by 264 K (51%; +264 K), or 135 K (26%; +84 K) with graphite, against 66 K. Those figures count as 650 °C the 2 that didn't grow below that, and the 7 that didn't decompose (1 with graphite)."], "members": [{"member": "Ir(100)", "note": "No temperature can be given in RPBE. With shared crowding, 498 K. The precursor's carbon has no sink in the model's main runs, so any that stays shuts the face, and limits the growth by assumption. A lack of deposition by the precursor alone, or a window's upper end, is therefore no sign that it's stable. In the other limit, if its carbon can also become graphite with no barrier, which may be too easy, the precursor alone first goes on depositing at 250 °C in rev-vdW-DF2. Only bare C atoms and chains become graphite, so any other fragments can jam the face, and delay that by over 100 K. Near or below the simulated amounts of C*, DFT's layers rebuild the face or react, so their saturation is unsure, and a real face may go on reacting.", "rev-vdW-DF2": 523.0, "r²SCAN+rVV10": 548.0, "optB88-vdW": 523.0}, {"member": "Ir(111)", "note": "No temperature can be given in RPBE. The precursor's carbon has no sink in the model's main runs, so any that stays shuts the face, and limits the growth by assumption. A lack of deposition by the precursor alone, or a window's upper end, is therefore no sign that it's stable. In the other limit, if its carbon can also become graphite with no barrier, which may be too easy, the precursor alone first goes on depositing at 225 °C in rev-vdW-DF2. Only bare C atoms and chains become graphite, so any other fragments can jam the face, and delay that by over 100 K.", "rev-vdW-DF2": 498.0, "r²SCAN+rVV10": 548.0, "optB88-vdW": 498.0}, {"member": "Ir(211)", "note": "No temperature can be given in RPBE. In the model all sites are alike, and each fragment and top has the best place that was found, so on this face every site can act as the step's edge, and the terraces have no paths of their own. The precursor's carbon has no sink in the model's main runs, so any that stays shuts the face, and limits the growth by assumption. A lack of deposition by the precursor alone, or a window's upper end, is therefore no sign that it's stable. In the other limit, if its carbon can also become graphite with no barrier, which may be too easy, the precursor alone first goes on depositing at 250 °C in rev-vdW-DF2. Only bare C atoms and chains become graphite, so any other fragments can jam the face, and delay that by over 100 K.", "rev-vdW-DF2": 523.0, "r²SCAN+rVV10": 548.0, "optB88-vdW": 498.0}, {"member": "IrSi(011)", "note": "No temperature can be given in RPBE. Any metal from the precursor by itself grows at this compound face's rates, though it would soon cover the face, so such growth may be false. The precursor's carbon has no sink in the model's main runs, so any that stays shuts the face, and limits the growth by assumption. A lack of deposition by the precursor alone, or a window's upper end, is therefore no sign that it's stable. In the other limit, if its carbon can also become graphite with no barrier, which may be too easy, the precursor alone first goes on depositing at 250 °C in rev-vdW-DF2. Only bare C atoms and chains become graphite, so any other fragments can jam the face, and delay that by over 100 K.", "rev-vdW-DF2": 523.0, "r²SCAN+rVV10": 598.0, "optB88-vdW": 623.0}], "agreement": {"margin": 25.0, "all methods": {"on_each_member's_sign": {"agree": 4, "disagree": 0}, "on_each_pair's_order": {"agree": 0, "disagree": 0, "too_close_to_tell": 6}}, "r²SCAN+rVV10 against rev-vdW-DF2": {"on_each_member's_sign": {"agree": 4, "disagree": 0}, "on_each_pair's_order": {"agree": 0, "disagree": 0, "too_close_to_tell": 6}, "mean_difference": 43.8, "mean_absolute_difference_as_percent_of_the_mean_size": 8.5, "mean_absolute_difference_in_changes_between_members_as_percent_of_their_mean_size": null}, "optB88-vdW against rev-vdW-DF2": {"on_each_member's_sign": {"agree": 4, "disagree": 0}, "on_each_pair's_order": {"agree": 0, "disagree": 0, "too_close_to_tell": 6}, "mean_difference": 18.8, "mean_absolute_difference_as_percent_of_the_mean_size": 6.0, "mean_absolute_difference_in_changes_between_members_as_percent_of_their_mean_size": null}}}, {"quantity": "the width of the film's window of self-limited growth up to 400 °C, in K (25 for each temperature in it)", "methods_and_checks": ["Our own mean-field simulations of thermal ALD on one face of the film, every 25 °C from 50 to 650 °C, with rate constants from plane-wave DFT: rev-vdW-DF2's structures and vibrations, and each functional's single points. Doses are 10 Pa of the precursor for 2 s and 100 Pa of each co-reactant for 10 s. optB88-vdW is close kin to rev-vdW-DF2, and RPBE has no dispersion, which can give a molecule a false barrier to landing. The model has only the film's own surface and buries free carbon only where a quantity says so, so it can miss the decomposition that ends a real window. It assumes that by-products never return, so that an uphill cycle can run, that a dose of Si or B limits itself, and that just one layer of a compound film can react in a cycle, and mixes freely. It also assumes that H and a co-reactant's own species don't crowd the precursor's, though in DFT's layers they do. Many windows rest on that, so a note gives rev-vdW-DF2's value with shared crowding where it differs. Each cycle has its own list of steps, whose choice can change a carbon-bearing precursor's growth hundreds of times, and decide whether there is any. A full layer can jam, since a step's products need their whole size in it, which can give a false lack of growth. Growth can be very sensitive to those sizes: making one residue 7% smaller cut one cycle's a hundredfold, and giving fragments that differ only in H their own sizes, in place of one, moved some onsets by over 200 K, in several functionals alike. Growth counts as the film's where it's near its composition, the precursor doesn't go on depositing with its residues, and no one foreign solid stays favoured, with over one atom a nm² of its foreign elements on the face, through all the doses (in unlimited growth, the precursor's) of the last cycle, or of most of the last ones where they swing. One usually is after some dose, so a real film may be impure. Growth doesn't count as self-limited where a longer dose of the precursor, or of a co-reactant with Al or Zn, was found to raise the deposit steeply, to several layers. All four functionals put every checked deposition from a halide, a carbonyl or RuO4 too far uphill, by about half of its enthalpy's mean size, so a lack of growth, or etching, may be false even where they agree. This model missed our pass mark against published processes (70% of each outcome right, and temperatures within 50 K, better than guessing their median and 75% in order). So did an earlier version, whose cases guided its changes. It ran at its own doses, on flat faces, and is fitted to no case, but wasn't built blind to any. Growth counted, self-limited or not, at any temperature that the paper tried, unless one foreign solid stayed favoured. The figures are rev-vdW-DF2's. Its new cases are too few for a pass. Of 6 processes that grew the metal, it grew it in 3, but all of those are just old cases with one more dose. In 6 that grew an oxide or a nitride, it grew no metal, but nothing else either. For 7 precursors, its temperatures of decomposition were a mean 219 K from the published ones (42% of the absolute temperature; +162 K with its sign), or 120 K (23%; +40 K) if their carbon can become graphite, against 85 K for guessing their median. Many of the published ones are only upper bounds, and one is disputed. On the old cases, which are no test of the changes, it grew the metal in 19 of the 24 that did (RPBE in 4, and rev-vdW-DF2 in 2 if every adsorbate crowds every other), and wrongly in 3 of the 11 that didn't. It was off by 78 K (16%; +58 K) in 18 lowest reported temperatures of growth, against 47 K for guessing, and by 267 K (50%; +255 K) in 8 of decomposition, or 126 K (24%; +37 K) with graphite, against 86 K. Temperatures outside 50 to 650 °C count as those ends, and without graphite 9 of the 15 precursors didn't decompose below 650 °C. Most of the processes that grew the metal burn the ligands of Ru, Rh or Ir, and none confirms the model's growth from a chloride, or of a silicide or an aluminide. The model also missed our pass mark on published processes for Co, Cu, Ni, Pt, W and four nitrides, with no silicide or aluminide among them. They were listed beforehand, but the model was then changed after runs on closely related cycles, and a few weren't calculated. In rev-vdW-DF2 it grew the metal in 13 of 15 that did (7 if every adsorbate crowds every other, and 4 in RPBE), though two of those were only a Cu precursor's own decomposition. The count stayed at 13 until more of nitrogen's steps were added, which made it 14, but that came after these results had been seen, so the gain is no test. It grew the metal in just 2 of 12 more that had been set aside as poorer tests. It grew a conducting nitride in 2 of 10 that did, and only from 450 °C. Of 28 that gave an oxide, another nitride or nothing, it wrongly grew the conductor in 11 (4 with that crowding), and nothing in 14. With O₂ or O₃ as the only co-reactant, all 12 processes of Co, Cu, Ni and W really gave oxides, but it gave the metal in 7. It was off by a mean 122 K (23% of the absolute temperature; +89 K with its sign) in 11 lowest reported temperatures of growth, most of all on the nitrides, against 79 K for guessing their median. In 11 temperatures of decomposition, many only bounds and none on Cu or Ni, it was off by 264 K (51%; +264 K), or 135 K (26%; +84 K) with graphite, against 66 K. Those figures count as 650 °C the 2 that didn't grow below that, and the 7 that didn't decompose (1 with graphite)."], "members": [{"member": "Ir(100)", "note": "The precursor's carbon has no sink in the model's main runs, so any that stays shuts the face, and limits the growth by assumption. A lack of deposition by the precursor alone, or a window's upper end, is therefore no sign that it's stable. In the other limit, if its carbon can also become graphite with no barrier, which may be too easy, the precursor alone first goes on depositing at 250 °C in rev-vdW-DF2. Only bare C atoms and chains become graphite, so any other fragments can jam the face, and delay that by over 100 K. Near or below the simulated amounts of C*, DFT's layers rebuild the face or react, so their saturation is unsure, and a real face may go on reacting.", "rev-vdW-DF2": 0.0, "r²SCAN+rVV10": 0.0, "optB88-vdW": 0.0, "RPBE": 0.0}, {"member": "Ir(111)", "note": "The precursor's carbon has no sink in the model's main runs, so any that stays shuts the face, and limits the growth by assumption. A lack of deposition by the precursor alone, or a window's upper end, is therefore no sign that it's stable. In the other limit, if its carbon can also become graphite with no barrier, which may be too easy, the precursor alone first goes on depositing at 225 °C in rev-vdW-DF2. Only bare C atoms and chains become graphite, so any other fragments can jam the face, and delay that by over 100 K.", "rev-vdW-DF2": 0.0, "r²SCAN+rVV10": 0.0, "optB88-vdW": 0.0, "RPBE": 0.0}, {"member": "Ir(211)", "note": "In the model all sites are alike, and each fragment and top has the best place that was found, so on this face every site can act as the step's edge, and the terraces have no paths of their own. The precursor's carbon has no sink in the model's main runs, so any that stays shuts the face, and limits the growth by assumption. A lack of deposition by the precursor alone, or a window's upper end, is therefore no sign that it's stable. In the other limit, if its carbon can also become graphite with no barrier, which may be too easy, the precursor alone first goes on depositing at 250 °C in rev-vdW-DF2. Only bare C atoms and chains become graphite, so any other fragments can jam the face, and delay that by over 100 K.", "rev-vdW-DF2": 0.0, "r²SCAN+rVV10": 0.0, "optB88-vdW": 0.0, "RPBE": 0.0}, {"member": "IrSi(011)", "note": "Any metal from the precursor by itself grows at this compound face's rates, though it would soon cover the face, so such growth may be false. The precursor's carbon has no sink in the model's main runs, so any that stays shuts the face, and limits the growth by assumption. A lack of deposition by the precursor alone, or a window's upper end, is therefore no sign that it's stable. In the other limit, if its carbon can also become graphite with no barrier, which may be too easy, the precursor alone first goes on depositing at 250 °C in rev-vdW-DF2. Only bare C atoms and chains become graphite, so any other fragments can jam the face, and delay that by over 100 K.", "rev-vdW-DF2": 0.0, "r²SCAN+rVV10": 0.0, "optB88-vdW": 0.0, "RPBE": 0.0}], "agreement": {"margin": 25.0, "all methods but RPBE": {"on_each_member's_sign": {"agree": 0, "disagree": 0, "too_close_to_tell": 4}, "on_each_pair's_order": {"agree": 0, "disagree": 0, "too_close_to_tell": 6}}, "all methods": {"on_each_member's_sign": {"agree": 0, "disagree": 0, "too_close_to_tell": 4}, "on_each_pair's_order": {"agree": 0, "disagree": 0, "too_close_to_tell": 6}}, "r²SCAN+rVV10 against rev-vdW-DF2": {"on_each_member's_sign": {"agree": 0, "disagree": 0, "too_close_to_tell": 4}, "on_each_pair's_order": {"agree": 0, "disagree": 0, "too_close_to_tell": 6}, "mean_difference": 0.0, "mean_absolute_difference_as_percent_of_the_mean_size": null, "mean_absolute_difference_in_changes_between_members_as_percent_of_their_mean_size": null}, "optB88-vdW against rev-vdW-DF2": {"on_each_member's_sign": {"agree": 0, "disagree": 0, "too_close_to_tell": 4}, "on_each_pair's_order": {"agree": 0, "disagree": 0, "too_close_to_tell": 6}, "mean_difference": 0.0, "mean_absolute_difference_as_percent_of_the_mean_size": null, "mean_absolute_difference_in_changes_between_members_as_percent_of_their_mean_size": null}, "RPBE against rev-vdW-DF2": {"on_each_member's_sign": {"agree": 0, "disagree": 0, "too_close_to_tell": 4}, "on_each_pair's_order": {"agree": 0, "disagree": 0, "too_close_to_tell": 6}, "mean_difference": 0.0, "mean_absolute_difference_as_percent_of_the_mean_size": null, "mean_absolute_difference_in_changes_between_members_as_percent_of_their_mean_size": null}}}]}